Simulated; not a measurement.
{"material": "P-3m1 CaCd₂As₂(0001) on R-3m TlErS₂(0001)", "family": "junctions of semiconductors and insulators", "design": {"substrate": "TlErS2", "film": "CaCd2As2", "fit": 1}, "method": "One abrupt interface between two stoichiometric slabs in vacuum, at 0 K, with the film strained to the substrate. Indices are on the axes of each space group's standard setting. Each crystal was relaxed beforehand in r²SCAN+rVV10 in VASP. The learned potential PET-MAD ranked its faces and endings, and with D3 chose the arrangement, and but for magnetic metals and some other magnets set the film's thinning and inner displacements and each slab's far face, which DFT holds as they are. r²SCAN+rVV10 in our DFT code (PAW, 480 eV, dipole correction) relaxed up to 6 Å on each side of the interface, and the same atoms of each slab alone, for up to three pairs of endings. The values are those of the pair with the highest work of separation less the cost of its two cuts, which is the potential's less what the bare slabs gain in DFT. Band edges are those of the unstrained bulk crystals in HSE06, plus any spin–orbit shift from r²SCAN in VASP, lined up by the atoms' potentials in each slab's middle, and followed to the interface along any field there.", "check_against_measurements": {"summary": "The valence offsets were compared with published measurements on 103 pairs, whatever face was measured, and the conduction offsets on 40, many of them derived from measured gaps. They were 0.91 and 0.93 eV off (root mean square). Half of the valence offsets were within 0.38 eV, but 19 missed by over 1 eV, and the worst by 3.9 eV. Sorted afterwards, those with a face that is said to be made neutral by a partly filled plane, or with a warning of a field, did no better than predicting no change, and those with a gap of over 6 eV were about 1.2 eV off. The work and the dipole are unchecked. About a fifth of the library was added after this comparison: most of its magnets, ordered alloys and semimetals, every crystal of over 24 atoms, and those with Pr, Nd or a noble gas.", "properties": {"valence offset": {"bar": "missed, with a mean error in a change of 0.92 eV, against a bar of 0.35 and 1.76 for predicting no change", "least_change_taken_as_resolved": "0.95 eV"}, "conduction offset": {"bar": "missed, with a mean error in a change of 0.70 eV, against a bar of 0.35 and 1.42 for predicting no change", "least_change_taken_as_resolved": "0.95 eV"}}}, "known_limit": "Where our DFT code holds a lanthanide's 4f shell in the core, it uses pslibrary's PAW files with an added f projector. That projector was set by agreement with VASP, so a repeat in VASP isn't wholly independent.", "warnings": ["The 4f electrons of Er are held in the core, as for a trivalent atom, by pslibrary's PAW files with an added f projector that was set by agreement with VASP.", "Nothing tests how far the two crystals would react in time, or whether this interface could be grown. Other faces, endings or oxygen contents can give very different values."], "caution": "Some of these results are doubtful; see the notes after them.", "substrate": {"formula": "TlErS2", "space_group": "R-3m", "lattice_lengths_A": [3.945, 3.945, 22.409], "face": "(0001)", "cells_in_the_ending": 2, "outer_planes_before_relaxing": "Tl, S₂ at 2.3 Å", "on_the_relaxed_bare_face": "each element's outermost atom lies at a depth of 0.0 Å for Tl, 1.8 Å for S and 3.3 Å for Er", "hse06_gap_eV": 1.81, "r2scan_rvv10_gap_without_spin_orbit_coupling_eV": 1.59, "spin_orbit_coupling_included": true, "bare_ionisation_energy_eV": 4.16, "bare_electron_affinity_eV": 2.35}, "film": {"formula": "CaCd2As2", "space_group": "P-3m1", "lattice_lengths_A": [4.398, 4.398, 7.155], "face": "(0001)", "cells_in_the_ending": 1, "outer_planes_before_relaxing": "Cd, As at 0.9 Å, Ca at 2.6 Å", "on_the_relaxed_bare_face": "each element's outermost atom lies at a depth of 0.0 Å for Cd, 0.5 Å for As and 2.3 Å for Ca", "note": "The lattice lengths are the unstrained crystal's, and the bare levels the strained film's.", "hse06_gap_eV": 0.91, "r2scan_rvv10_gap_without_spin_orbit_coupling_eV": 0.77, "spin_orbit_coupling_included": true, "bare_ionisation_energy_eV": 4.47, "bare_electron_affinity_eV": 3.56}, "fit": "3 cells of CaCd₂As₂(0001) on 4 of TlErS₂(0001), with [01-10] along [1-210], in 53.9 Å² and 108 atoms; the film is strained by +3.6% and +3.6% in the plane and −2.3% along its normal", "values": {"valence_offset_eV": 0.03, "conduction_offset_eV": -0.88, "work_of_separation_J_per_m2": 0.29, "shortest_distance_across_A": 2.95, "interface_dipole_eV": 0.33, "alignment": "between types I and II, as the two valence edges are nearly level"}, "standard_errors": {}, "definitions": {"valence_offset_eV": "The film's valence edge less the substrate's.", "conduction_offset_eV": "The film's conduction edge less the substrate's.", "work_of_separation_J_per_m2": "The energy to part the interface into two relaxed slabs, with the film still strained.", "shortest_distance_across_A": "The shortest distance between an atom of the substrate and one of the film.", "interface_dipole_eV": "How far joining raises the film's levels against the substrate's, from where a common vacuum level puts them."}, "search": ["the learned potential PET-MAD, with D3's dispersion, relaxed 32 placings, and has a work of separation of 0.30 J/m² for this one", "TlErS₂(0001) is made neutral by a partly filled outer plane, and ends, before relaxing and in 2 cells of its face, in Tl, S₂ at 2.3 Å", "CaCd₂As₂ ends, before relaxing and in one cell of its face, in Cd, As at 0.9 Å, Ca at 2.6 Å", "the potential has no spin, and was given Y in place of Er"], "other_endings": [], "bonding": "shortest distance across 2.95 Å (Cd–Tl, the film's atom first); contacts within 1.17 times their covalent radii and 0.7 Å of both atoms' shortest: Cd–Tl 1.9 per nm² at 2.95 Å", "structure": {"cell_A": [[-7.891, 0.0, 0.0], [3.945, -6.834, 0.0], [0.0, 0.0, 64.0]], "symbols": "Tl S S Er Er S S Tl Tl S S Er Er S S Tl Tl S S Er Er S S Tl Tl S S Er Er S S Tl Tl S S Er Er S S Tl Tl S S Er Er S S Tl Cd As Ca As Cd Cd As Ca As Cd Cd As Ca As Cd Cd As Ca As Cd Cd As Ca As Cd Cd As Ca As Cd Cd As Ca As Cd Cd As Ca As Cd Cd As Ca As Cd Cd As Ca As Cd Cd As Ca As Cd Cd As Ca As Cd", "substrate_atoms": 48, "positions_from_the_learned_potential_A": [[-2.07, -3.47, 7.03], [-3.92, -4.54, 8.96], [-0.04, -4.57, 8.89], [0.01, -2.27, 10.4], [-1.99, -5.7, 10.48], [-1.94, -3.39, 11.97], [1.94, -3.43, 11.94], [-0.0, -4.56, 14.2], [-3.95, -4.56, 14.2], [-1.97, -5.69, 16.45], [-0.0, -2.28, 16.45], [1.97, -3.42, 17.93], [-1.97, -3.42, 17.93], [-0.0, -4.56, 19.41], [-3.95, -4.56, 19.41], [-0.0, -2.28, 21.67], [-1.97, -5.69, 21.67], [-2.01, -3.44, 23.9], [-5.9, -3.4, 23.92], [-3.97, -4.58, 25.47], [0.01, -4.56, 25.4], [-0.02, -2.28, 26.9], [-1.94, -5.68, 26.99], [-1.88, -3.34, 28.69], [-4.04, -0.05, 7.03], [-5.89, -1.12, 8.96], [-2.01, -1.16, 8.89], [1.99, -5.68, 10.4], [-3.96, -2.28, 10.48], [0.03, -6.81, 11.97], [-0.03, -0.01, 11.94], [-1.97, -1.14, 14.2], [-5.92, -1.14, 14.2], [-3.95, -2.28, 16.45], [1.97, -5.69, 16.45], [3.95, -6.83, 17.93], [-0.0, -6.83, 17.93], [-1.97, -1.14, 19.41], [-5.92, -1.14, 19.41], [1.97, -5.69, 21.67], [-3.95, -2.28, 21.67], [-3.99, -0.01, 23.89], [-3.92, -6.82, 23.91], [-5.93, -1.14, 25.45], [-1.97, -1.13, 25.38], [1.93, -5.72, 26.91], [-3.93, -2.26, 26.92], [-3.84, -0.04, 28.89], [-5.05, -2.82, 56.97], [-6.36, -0.54, 56.47], [0.22, -2.82, 54.71], [-5.05, -2.82, 53.07], [-6.36, -0.54, 52.2], [-5.05, -2.82, 50.29], [-6.36, -0.54, 49.41], [0.22, -2.82, 47.75], [-5.04, -2.82, 46.1], [-6.36, -0.54, 45.21], [-5.05, -2.82, 43.3], [-6.36, -0.54, 42.42], [0.22, -2.82, 40.76], [-5.04, -2.82, 39.11], [-6.36, -0.54, 38.22], [-5.05, -2.82, 36.31], [-6.36, -0.55, 35.44], [0.21, -2.82, 33.82], [-5.06, -2.82, 32.02], [-6.38, -0.55, 31.48], [-1.1, -5.1, 56.97], [-2.42, -2.82, 56.47], [-3.73, -5.09, 54.71], [-1.1, -5.1, 53.07], [-2.41, -2.82, 52.2], [-1.1, -5.1, 50.29], [-2.42, -2.82, 49.41], [-3.73, -5.1, 47.75], [-1.1, -5.1, 46.1], [-2.41, -2.82, 45.21], [-1.1, -5.1, 43.3], [-2.42, -2.82, 42.42], [-3.73, -5.1, 40.76], [-1.1, -5.1, 39.11], [-2.41, -2.82, 38.22], [-1.1, -5.1, 36.31], [-2.42, -2.82, 35.44], [-3.73, -5.1, 33.81], [-1.1, -5.12, 32.1], [-2.43, -2.82, 31.52], [-1.1, -0.54, 56.97], [1.53, -5.1, 56.47], [-3.73, -0.54, 54.71], [-1.1, -0.54, 53.07], [1.53, -5.1, 52.2], [-1.1, -0.54, 50.29], [1.53, -5.1, 49.41], [-3.73, -0.54, 47.75], [-1.1, -0.54, 46.1], [1.53, -5.1, 45.21], [-1.1, -0.54, 43.3], [1.53, -5.1, 42.42], [-3.73, -0.54, 40.76], [-1.1, -0.54, 39.11], [1.53, -5.1, 38.22], [-1.1, -0.54, 36.31], [1.53, -5.1, 35.44], [-3.74, -0.53, 33.82], [-1.1, -0.54, 32.02], [1.54, -5.09, 31.49]], "relaxed_positions_A": [[-2.07, -3.47, 7.03], [-3.92, -4.54, 8.96], [-0.04, -4.57, 8.89], [0.01, -2.27, 10.4], [-1.99, -5.7, 10.48], [-1.94, -3.39, 11.97], [1.94, -3.43, 11.94], [0.0, -4.56, 14.2], [-3.95, -4.56, 14.2], [-1.97, -5.69, 16.45], [0.0, -2.28, 16.45], [1.97, -3.42, 17.93], [-1.97, -3.42, 17.93], [0.0, -4.56, 19.41], [-3.95, -4.56, 19.41], [0.0, -2.28, 21.67], [-1.97, -5.69, 21.67], [-1.99, -3.44, 23.92], [-5.9, -3.41, 23.93], [-3.97, -4.58, 25.43], [0.02, -4.56, 25.39], [-0.02, -2.29, 26.86], [-1.94, -5.68, 26.93], [-1.89, -3.37, 28.64], [-4.04, -0.05, 7.03], [-5.89, -1.12, 8.96], [-2.01, -1.16, 8.89], [1.99, -5.68, 10.4], [-3.96, -2.28, 10.48], [0.03, -6.81, 11.97], [-0.03, -0.01, 11.94], [-1.97, -1.14, 14.2], [-5.92, -1.14, 14.2], [-3.95, -2.28, 16.45], [1.97, -5.69, 16.45], [3.95, -6.83, 17.93], [0.0, -6.83, 17.93], [-1.97, -1.14, 19.41], [-5.92, -1.14, 19.41], [1.97, -5.69, 21.67], [-3.95, -2.28, 21.67], [-3.97, -0.01, 23.91], [-3.92, -6.83, 23.93], [-5.93, -1.15, 25.42], [-1.97, -1.13, 25.38], [1.95, -5.72, 26.86], [-3.93, -2.28, 26.87], [-3.82, -0.06, 28.84], [-5.05, -2.82, 56.95], [-6.36, -0.54, 56.45], [0.22, -2.81, 54.69], [-5.05, -2.82, 53.05], [-6.36, -0.54, 52.19], [-5.05, -2.82, 50.27], [-6.36, -0.54, 49.39], [0.21, -2.82, 47.74], [-5.05, -2.82, 46.09], [-6.36, -0.54, 45.2], [-5.05, -2.82, 43.29], [-6.36, -0.54, 42.4], [0.21, -2.82, 40.75], [-5.05, -2.82, 39.1], [-6.36, -0.54, 38.21], [-5.05, -2.82, 36.3], [-6.36, -0.54, 35.42], [0.21, -2.81, 33.78], [-5.06, -2.8, 32.0], [-6.38, -0.52, 31.44], [-1.1, -5.09, 56.95], [-2.42, -2.82, 56.45], [-3.73, -5.09, 54.69], [-1.1, -5.1, 53.05], [-2.42, -2.82, 52.19], [-1.1, -5.1, 50.27], [-2.42, -2.82, 49.39], [-3.73, -5.1, 47.74], [-1.1, -5.1, 46.09], [-2.42, -2.82, 45.2], [-1.1, -5.1, 43.29], [-2.42, -2.82, 42.4], [-3.73, -5.1, 40.75], [-1.1, -5.1, 39.1], [-2.42, -2.82, 38.21], [-1.1, -5.1, 36.3], [-2.42, -2.81, 35.41], [-3.73, -5.09, 33.78], [-1.09, -5.12, 32.08], [-2.42, -2.81, 31.49], [-1.1, -0.54, 56.95], [1.53, -5.1, 56.45], [-3.73, -0.54, 54.69], [-1.1, -0.54, 53.05], [1.53, -5.1, 52.19], [-1.1, -0.54, 50.27], [1.53, -5.1, 49.39], [-3.73, -0.54, 47.74], [-1.1, -0.54, 46.09], [1.53, -5.1, 45.2], [-1.1, -0.54, 43.29], [1.53, -5.1, 42.4], [-3.73, -0.54, 40.75], [-1.1, -0.54, 39.1], [1.53, -5.1, 38.21], [-1.1, -0.54, 36.3], [1.53, -5.09, 35.42], [-3.73, -0.53, 33.79], [-1.1, -0.53, 32.0], [1.55, -5.07, 31.47]], "largest_force_eV_per_A": 0.029}, "notes_on_the_results": {"warnings": ["TlErS₂'s bare levels, and so the dipole, are those of its partly filled plane, and may be far from a real surface's. So may the line-up, where the crystals hardly bond."]}, "run_times": ["structure search with the learned potential PET-MAD and D3 (108 atoms): 111 s on 16 vCPUs (AMD EPYC).", "r²SCAN+rVV10 potentials and edges of a bulk crystal in our DFT code, 2 runs (4 to 5 atoms): 4 to 5 s each on 16 vCPUs (AMD EPYC).", "HSE06 band edges of a bulk crystal in our DFT code (4 atoms): 23 s on 16 vCPUs (AMD EPYC).", "HSE06 band edges of a bulk crystal in our DFT code (5 atoms): 9 s on 16 vCPUs (AMD EPYC).", "r²SCAN+rVV10 relaxation of a slab in our DFT code, 3 runs (48 to 108 atoms): 33 to 206 s each on 16 vCPUs (Intel Xeon).", "r²SCAN+rVV10 single point of a slab in our DFT code, 3 runs (48 to 108 atoms): 44 to 298 s each on 16 vCPUs (AMD EPYC)."]}